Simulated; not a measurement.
{"formula": "Zr2(PO4)2(SeO4)", "space_group": "Cc", "property": "Bader charges", "method": {"name": "r²SCAN, with Bader's analysis of the density", "program": "our DFT code", "known_error": "In our tests on over 100 crystals, our DFT code's and VASP's mean charges of an element differed by 0.01 e in the median, and by about 0.3 e at most, in perchlorates, where our DFT code's match a calculation with all the electrons."}, "notes": ["Sites are numbered by element in the order of the structure's list, and are given only where an element's atoms differ by 0.05 e or more.", "A Bader charge is not an oxidation state: in a salt it's usually smaller, and in an alloy it also counts how the atoms share the space.", "Our own script averages the atoms' charges, and gives any maximum of the density on a bond between two like atoms of a non-metal or metalloid to those atoms.", "The remaining notes are on the crystal's structure and ground state.", "The gap in r²SCAN is typically 20 to 30% too narrow, by our tests."], "structure": {"cell": {"a": 15.538, "b": 9.019, "c": 9.275, "beta": 124.07}, "sites": [["Zr", "4a", 0, 0.2306, 0], ["Zr", "4a", 0.2155, 0.2543, 0.6441], ["P", "4a", 0.1124, 0.0274, 0.8272], ["P", "4a", 0.2472, 0.3933, 0.3257], ["Se", "4a", 0.4588, 0.0964, 0.8075], ["O", "4a", 0.0332, 0.068, 0.1702], ["O", "4a", 0.0485, 0.1234, 0.8715], ["O", "4a", 0.0617, 0.3231, 0.4692], ["O", "4a", 0.1473, 0.3209, 0.1747], ["O", "4a", 0.1702, 0.1279, 0.7764], ["O", "4a", 0.1859, 0.072, 0.4809], ["O", "4a", 0.2422, 0.4389, 0.7904], ["O", "4a", 0.2549, 0.368, 0.4967], ["O", "4a", 0.3447, 0.3296, 0.3446], ["O", "4a", 0.3646, 0.1668, 0.8156], ["O", "4a", 0.463, 0.0821, 0.3317], ["O", "4a", 0.4433, 0.127, 0.6218]], "relaxed_in": "r²SCAN", "starting_structure": "a guess, made by putting other elements into another crystal's structure, and relaxing or resizing it with learned potentials"}, "values": {"mean_charges_e": {"Zr": 2.82, "P": 3.92, "Se": 3.14, "O": -1.38}, "charges_of_unlike_sites_e": {"O1": -1.49, "O2": -1.48, "O3": -1.17, "O4": -1.52, "O5": -1.51, "O6": -1.52, "O7": -1.49, "O8": -1.5, "O9": -1.5, "O10": -1.14, "O11": -1.15, "O12": -1.14}, "mean_basin_volumes_Å3": {"Zr": 10.1, "P": 2.8, "Se": 8.1, "O": 17.3}}, "ground_state": {"method": "r²SCAN", "program": "our DFT code", "energy_above_hull_meV_per_atom": 0, "magnetic_order": "none"}, "notes_on_the_results": {"notes": ["The basins leave out 10% of the cell, where the density is under 0.001 electrons per bohr³."]}, "run_times": {"this_property": ["Our DFT code, r²SCAN single point with Bader charges (34 atoms, 72 k-points): 32 s on 16 vCPUs (AMD EPYC)."]}}